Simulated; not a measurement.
{"series": "Single impacts of Ar at 50 eV on a monolayer of MoS₂, aimed at point 1 of an evenly scattered sequence", "what_changes": "the angle from the normal", "about": "These values are gathered from the members' own records, and the series may have further members that aren't given here. A pair of members is compared in the methods that have both. The methods disagree on it if two put it in opposite orders, each by more than any stated margin, and it's otherwise too close to tell if one is within that margin. Signs are counted likewise. A percentage is null where the mean size is within the margin. Agreement between methods doesn't show that they're right.", "quantities": [{"quantity": "the share of its energy that the projectile takes away, in %", "methods_and_checks": ["Each value is from one trajectory of a neutral atom into a slab at rest, by Born–Oppenheimer dynamics in VASP in the functional that is named. It hasn't been checked against measurements. The periodic cells are small, which can change what leaves and the damage. Such cells were tested against much larger ones with Ar, on a learned potential. Where either cell lost an atom off its top, both lost as many in about 70%. The counts of broken bonds differed by 28% of their mean. Bonds are judged by distance."], "members": [{"member": "0°", "note": "In r²SCAN: The Ar goes right through the slab, and keeps 6.15 eV (12.3% of its energy). Nothing else leaves within 444 fs. The computing time ran out before the impact was over, so the slab wasn't relaxed. The run in r²SCAN was stopped early, at 444 fs. Its own record lists a doubt.", "r²SCAN": 12.3}, {"member": "30°", "note": "In r²SCAN: The Ar is reflected, and keeps 5.49 eV (11.0% of its energy). Nothing else leaves within 703 fs. Once relaxed, atoms of the slab that have moved by over 1 Å: 3 S (the deepest began level with the host's top), of which 1 took a like atom's place. The furthest move is 5.73 Å. Bonds between its remaining atoms that are broken: 8 Mo–S. New ones: 2 Mo–S and 2 S–S (1.93 to 2.42 Å). Its own record lists a doubt.", "r²SCAN": 11.0}, {"member": "55°", "note": "In r²SCAN: The Ar is reflected, and keeps 14.72 eV (29.4% of its energy). Nothing else leaves within 693 fs. No bond is left broken or new. Its own record lists a doubt.", "r²SCAN": 29.4}, {"member": "75°", "note": "In r²SCAN: The Ar is reflected, and keeps 45.22 eV (90.4% of its energy). Nothing else leaves within 227 fs. No bond is left broken or new.", "r²SCAN": 90.4}]}, {"quantity": "the projectile's greatest depth beneath the host's highest atom, in Å", "methods_and_checks": ["Each value is from one trajectory of a neutral atom into a slab at rest, by Born–Oppenheimer dynamics in VASP in the functional that is named. It hasn't been checked against measurements."], "members": [{"member": "0°", "note": "It goes right through the slab. The run in r²SCAN was stopped early, at 444 fs. Its own record lists a doubt."}, {"member": "30°", "note": "Its own record lists a doubt.", "r²SCAN": 0.11}, {"member": "55°", "note": "Its own record lists a doubt.", "r²SCAN": -0.78}, {"member": "75°", "r²SCAN": -1.71}]}, {"quantity": "the greatest kinetic energy of any of the slab's atoms, in eV", "methods_and_checks": ["Each value is from one trajectory of a neutral atom into a slab at rest, by Born–Oppenheimer dynamics in VASP in the functional that is named. It hasn't been checked against measurements."], "members": [{"member": "0°", "note": "The run in r²SCAN was stopped early, at 444 fs. Its own record lists a doubt.", "r²SCAN": 4.32}, {"member": "30°", "note": "Its own record lists a doubt.", "r²SCAN": 10.57}, {"member": "55°", "note": "Its own record lists a doubt.", "r²SCAN": 20.14}, {"member": "75°", "r²SCAN": 2.4}]}, {"quantity": "the potential energy at the step with the greatest force on the projectile, in eV", "methods_and_checks": ["Single points in VASP on structures from one r²SCAN trajectory for each member, counted from the slab at rest and the projectile far away. All the methods share those structures, and what an impact leaves is partly chance, so their agreement doesn't make a jump between members a trend. No such energy has been checked against a measurement."], "members": [{"member": "0°", "note": "The run in r²SCAN was stopped early, at 444 fs. Its own record lists a doubt.", "r²SCAN": 13.52, "r²SCAN+rVV10": 13.34, "PBEsol": 12.44, "RPBE": 13.89}, {"member": "30°", "note": "Its own record lists a doubt.", "r²SCAN": 29.57, "r²SCAN+rVV10": 29.38, "PBEsol": 27.7, "RPBE": 29.91}, {"member": "55°", "note": "Its own record lists a doubt.", "r²SCAN": 21.37, "r²SCAN+rVV10": 21.19, "PBEsol": 20.32, "RPBE": 21.95}, {"member": "75°", "r²SCAN": 6.12, "r²SCAN+rVV10": 5.98, "PBEsol": 5.58, "RPBE": 6.43}], "agreement": {"margin": 0.2, "all methods": {"on_each_member's_sign": {"agree": 4, "disagree": 0}, "on_each_pair's_order": {"agree": 6, "disagree": 0}}, "r²SCAN+rVV10 against r²SCAN": {"on_each_member's_sign": {"agree": 4, "disagree": 0}, "on_each_pair's_order": {"agree": 6, "disagree": 0}, "mean_difference": -0.173, "mean_absolute_difference_as_percent_of_the_mean_size": 1.0, "mean_absolute_difference_in_changes_between_members_as_percent_of_their_mean_size": 0.2}, "PBEsol against r²SCAN": {"on_each_member's_sign": {"agree": 4, "disagree": 0}, "on_each_pair's_order": {"agree": 6, "disagree": 0}, "mean_difference": -1.14, "mean_absolute_difference_as_percent_of_the_mean_size": 6.4, "mean_absolute_difference_in_changes_between_members_as_percent_of_their_mean_size": 5.1}, "RPBE against r²SCAN": {"on_each_member's_sign": {"agree": 4, "disagree": 0}, "on_each_pair's_order": {"agree": 6, "disagree": 0}, "mean_difference": 0.4, "mean_absolute_difference_as_percent_of_the_mean_size": 2.3, "mean_absolute_difference_in_changes_between_members_as_percent_of_their_mean_size": 1.1}}}]}